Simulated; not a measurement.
{"material": "P4/mmm TiAlN₂(001) [rock salt (100)] on P4/nmm ThOTe(001)", "family": "metals on semiconductors and insulators", "design": {"substrate": "ThOTe", "film": "TiAlN2", "fit": 1}, "method": "One abrupt interface between two stoichiometric slabs in vacuum, at 0 K, with the film strained to the substrate. Indices are on the axes of each space group's standard setting. Each crystal was relaxed beforehand in r²SCAN+rVV10 in VASP. The learned potential PET-MAD ranked its faces and endings, and with D3 chose the arrangement, and but for magnetic metals and some other magnets set the film's thinning and inner displacements and each slab's far face, which DFT holds as they are. r²SCAN+rVV10 in our DFT code (PAW, 480 eV, dipole correction) relaxed up to 6 Å on each side of the interface, and the same atoms of each slab alone, for up to three pairs of endings. The values are those of the pair with the highest work of separation less the cost of its two cuts, which is the potential's less what the bare slabs gain in DFT. Band edges are those of the unstrained bulk crystals in HSE06, plus any spin–orbit shift from r²SCAN in VASP, lined up by the atoms' potentials in each slab's middle, and followed to the interface along any field there.", "check_against_measurements": {"summary": "The barriers were compared with published measurements on 249 pairs, whatever face was measured and with a pair's two barriers related by its measured gap, and were 0.45 eV off for electrons and 0.53 for holes (root mean square), with the largest misses on wide gaps. Their differences between two substrates under one metal beat predicting none, though for electrons only narrowly without the gaps of over 5 eV, but those between two metals on one substrate didn't: they were 0.44 eV off against 0.38, though 70% of those measured at 0.2 eV or more had the right sign. The works were compared with those of 62 pairs, mostly from liquid drops on ceramics or glass and then raised by 28% (the median by which the solid metals' calculated surface energies exceed their liquids' measured surface tensions), and were 0.76 J/m² too high on average, most of all on nitrides, SiC and diamond, and their differences were worse than predicting none (1.04 against 0.54 J/m²). The dipole is unchecked. Where two metals' barriers were calculated to differ by 0.65 eV or more, the measured difference was typically a third of that, so a ranking of metals is the calculation's, and may not hold in real contacts. The 25 electron barriers that were calculated at 0.6 eV or less, with 1.5 eV or more for holes, were 0.5 eV too low on average. About a fifth of the library was added after this comparison: most of its magnets, ordered alloys and semimetals, every crystal of over 24 atoms, and those with Pr, Nd or a noble gas. Eleven electron barriers with those metals, seven of them Cr's, were then 0.77 eV off, or 0.43 without Cr on BN, which was 2.2 eV too low. Three more were stopped unfinished.", "properties": {"electron barrier": {"bar": "missed, with an error in a change of substrate of 0.63 eV, against a bar of 0.40 and 1.31 for predicting no change", "least_change_taken_as_resolved": "0.65 eV"}, "hole barrier": {"bar": "missed, with an error in a change of substrate of 0.80 eV, against a bar of 0.40 and 1.71 for predicting no change", "least_change_taken_as_resolved": "0.8 eV"}}, "failed": {"a barrier's change between two metals on one substrate": "an error of 0.44 eV, against a bar of 0.40 and 0.38 for predicting no change", "work of separation": "an error in a change of 1.04 J/m², against a bar of 0.45 and 0.54 for predicting no change"}}, "known_limit": "Against measurements of liquid metals on crystals with a gap, this method's works of separation did worse than predicting no change. They are those of ideal, clean faces, and can be many times the measured ones, above all on diamond, SiC and nitrides.", "warnings": ["Under this face, TiAlN₂'s ordered cell has planes with unlike shares of Al and Ti, where a random alloy's are alike. So its bare levels and the values belong to this ordering and ending, and needn't be the alloy's.", "TiAlN₂ is a small ordered cell, which stands for a crystal whose mixed atoms are usually disordered.", "Nothing tests how far the two crystals would react in time, or whether this interface could be grown. Other faces, endings or oxygen contents can give very different values."], "caution": "Some of these results are doubtful; see the notes after them.", "substrate": {"formula": "ThOTe", "space_group": "P4/nmm", "lattice_lengths_A": [4.131, 4.131, 7.666], "face": "(001)", "cells_in_the_ending": 1, "outer_planes_before_relaxing": "Te, Th at 1.5 Å, O₂ at 2.8 Å", "on_the_relaxed_bare_face": "each element's outermost atom lies at a depth of 0.0 Å for Te, 1.6 Å for Th and 2.9 Å for O", "hse06_gap_eV": 0.54, "r2scan_rvv10_gap_without_spin_orbit_coupling_eV": 0.61, "spin_orbit_coupling_included": true, "bare_ionisation_energy_eV": 5.44, "bare_electron_affinity_eV": 4.9}, "film": {"formula": "TiAlN2", "space_group": "P4/mmm", "lattice_lengths_A": [2.923, 2.923, 4.207], "face": "(001)", "cells_in_the_ending": 1, "outer_planes_before_relaxing": "TiN, AlN at 2.1 Å", "on_the_relaxed_bare_face": "each element's outermost atom lies at a depth of 0.0 Å for N, 0.0 Å for Ti and 2.1 Å for Al", "note": "The lattice lengths are the unstrained crystal's, and the bare levels the strained film's.", "bare_work_function_eV": 1.63}, "fit": "2 cells of TiAlN₂(001) on 1 of ThOTe(001), with [1-10] along [100], in 17.1 Å² and 42 atoms; the film is strained by −0.1% and −0.1% in the plane and +0.3% along its normal", "values": {"electron_barrier_eV": -0.43, "hole_barrier_eV": 0.97, "work_of_separation_J_per_m2": 1.06, "shortest_distance_across_A": 2.92, "interface_dipole_eV": -2.84}, "standard_errors": {"electron_barrier_eV": 0.43, "hole_barrier_eV": 0.43, "interface_dipole_eV": 0.43}, "definitions": {"electron_barrier_eV": "The substrate's conduction edge less the Fermi level.", "hole_barrier_eV": "The Fermi level less the substrate's valence edge.", "work_of_separation_J_per_m2": "The energy to part the interface into two relaxed slabs, with the film still strained.", "shortest_distance_across_A": "The shortest distance between an atom of the substrate and one of the film.", "interface_dipole_eV": "How far joining raises the film's levels against the substrate's, from where a common vacuum level puts them.", "standard_errors": "Rough allowances for tied endings, a field in a slab, charge in r²SCAN's bands or a semimetal's gap on the k-mesh. They aren't statistical, and leave out the method's own error."}, "search": ["the learned potential PET-MAD, with D3's dispersion, relaxed 32 placings of 2 pairs of endings, and has a work of separation of 1.27 J/m² for this one", "ThOTe ends, before relaxing and in one cell of its face, in Te, Th at 1.5 Å, O₂ at 2.8 Å", "TiAlN₂ ends, before relaxing and in one cell of its face, in TiN, AlN at 2.1 Å", "TiAlN₂'s indices are on its ordered cell's axes, and its (001) is the (100) face of its parent rock salt"], "other_endings": ["in the same DFT with TiAlN₂ ending in AlN, TiN at 2.1 Å, which ranks 0.31 J/m² behind: electron barrier −0.44 eV, hole barrier 0.98 eV, dipole −1.91 eV and work of separation 0.76 J/m², with a bare work function of 2.55 eV for TiAlN₂ and Al–Te nearest across (its joined cell's furthest atom, of Al, moved 0.18 Å; less sure, for charge in r²SCAN's own bands and a negative barrier)"], "bonding": "shortest distance across 2.92 Å (Ti–Te, the film's atom first); contacts within 1.17 times their covalent radii and 0.7 Å of both atoms' shortest: Ti–Te 5.9 per nm² at 2.92 Å", "structure": {"cell_A": [[4.131, 0.0, 0.0], [0.0, 4.131, 0.0], [0.0, 0.0, 48.0]], "symbols": "Te Th O O Th Te Te Th O O Th Te Te Th O O Th Te Al N Ti N Al N Ti N Al N Ti N Al N Ti N Al N Ti N Al N Ti N", "substrate_atoms": 18, "positions_from_the_learned_potential_A": [[2.06, 0.0, 6.85], [4.13, 2.06, 8.4], [4.13, 4.13, 9.64], [2.06, 2.07, 9.64], [2.06, 0.0, 10.91], [0.0, 2.07, 12.38], [2.07, 0.0, 14.51], [0.0, 2.07, 15.99], [0.0, 0.0, 17.27], [2.07, 2.07, 17.27], [2.07, 0.0, 18.56], [0.0, 2.07, 20.04], [2.07, 0.0, 22.17], [4.13, 2.06, 23.54], [0.0, 4.13, 24.92], [2.07, 2.06, 24.92], [2.06, 0.0, 26.06], [0.0, 2.06, 27.74], [4.12, 0.01, 41.06], [4.12, 2.07, 41.15], [4.12, 2.07, 38.99], [4.12, 0.01, 38.98], [4.12, 0.01, 36.91], [4.12, 2.07, 36.91], [4.12, 2.07, 34.82], [4.12, 0.01, 34.83], [4.12, 0.01, 32.74], [4.12, 2.07, 32.75], [4.12, 2.07, 30.67], [4.12, 0.01, 30.74], [2.06, 2.08, 41.06], [2.05, 0.01, 41.15], [2.06, 0.01, 38.99], [2.06, 2.07, 38.98], [2.06, 2.07, 36.91], [2.06, 0.01, 36.91], [2.06, 0.01, 34.83], [2.06, 2.07, 34.83], [2.06, 2.07, 32.74], [2.06, 0.01, 32.75], [2.06, 0.01, 30.72], [2.06, 2.07, 30.74]], "relaxed_positions_A": [[2.06, 0.0, 6.85], [4.13, 2.06, 8.4], [4.13, 4.13, 9.64], [2.06, 2.07, 9.64], [2.06, 0.0, 10.91], [0.0, 2.07, 12.38], [2.07, 0.0, 14.51], [0.0, 2.07, 15.99], [0.0, 0.0, 17.27], [2.07, 2.07, 17.27], [2.07, 0.0, 18.56], [0.0, 2.07, 20.04], [2.07, 0.0, 22.17], [4.13, 2.07, 23.54], [0.0, 4.13, 24.92], [2.07, 2.07, 24.92], [2.07, 0.0, 26.1], [0.0, 2.07, 27.76], [4.13, 0.01, 41.17], [4.12, 2.07, 41.26], [4.13, 2.07, 39.1], [4.13, 0.01, 39.09], [4.13, 0.01, 37.01], [4.13, 2.07, 37.01], [4.13, 2.07, 34.9], [4.13, 0.01, 34.92], [4.13, 0.01, 32.79], [4.13, 2.07, 32.81], [4.13, 2.07, 30.68], [4.13, 0.01, 30.78], [2.06, 2.07, 41.17], [2.06, 0.01, 41.26], [2.06, 0.01, 39.1], [2.06, 2.07, 39.09], [2.06, 2.07, 37.01], [2.06, 0.01, 37.01], [2.06, 0.01, 34.89], [2.06, 2.07, 34.92], [2.06, 2.07, 32.79], [2.06, 0.01, 32.81], [2.06, 0.01, 30.76], [2.06, 2.07, 30.78]], "largest_force_eV_per_A": 0.02}, "notes_on_the_results": {"warnings": ["The Fermi level has reached r²SCAN's own conduction band, whose carriers hold it back, so the barriers are less sure. The edges are read just behind the relaxed atoms.", "A negative barrier's size isn't reliable, since the edges were corrected after the charge had settled, and the k-mesh misses the band's extremum. It means that there is little or no barrier, and that the other is about the gap."]}, "run_times": ["structure search with the learned potential PET-MAD and D3 (42 atoms): 107 s on 16 vCPUs (AMD EPYC).", "r²SCAN+rVV10 potentials and edges of a bulk crystal in our DFT code (6 atoms): 5 s on 16 vCPUs (AMD EPYC).", "HSE06 band edges of a bulk crystal in our DFT code (6 atoms): 14 s on 16 vCPUs (AMD EPYC).", "r²SCAN+rVV10 relaxation of a slab in our DFT code, 5 runs (18 to 42 atoms): 33 to 170 s each on 16 vCPUs (AMD EPYC, Intel Xeon).", "r²SCAN+rVV10 single point of a slab in our DFT code, 5 runs (18 to 42 atoms): 18 to 150 s each on 16 vCPUs (Intel Xeon)."]}